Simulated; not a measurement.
{"series": "Adsorption of O on TiN(111), beyond DFT", "what_changes": "how the surface is ended", "about": "These values are gathered from the members' own records, and the series may have further members that aren't given here. A pair of members is compared in the methods that have both. The methods disagree on it if two put it in opposite orders, each by more than any stated margin, and it's otherwise too close to tell if one is within that margin. Signs are counted likewise. A percentage is null where the mean size is within the margin. Agreement between methods doesn't show that they're right.", "quantities": [{"quantity": "adsorption energy, in eV", "methods_and_checks": ["Plane-wave PAW DFT, with one adsorbate in a periodic slab's cell. A learned potential proposed the poses, r²SCAN+rVV10 relaxed the best, and the other functionals took its lowest structure, which they relaxed again on metals and left as it was elsewhere, so another form may be lower in them. Each value is for the lowest structure found in which the adsorbate stays whole, counted from the clean slab and the free adsorbate, and is negative for binding. A member that reacted in every start, or in effect in its lowest structure, is missing. Reactions weren't searched for and no barrier was calculated, so a member with no remark on a lower product may be only metastable too. Members can also differ in their cell, as each one's coverage shows, and unlike surfaces in their slab's thickness and in how fully they're ended. The methods beyond DFT are single points on r²SCAN+rVV10's structures. The RPA takes the whole slab and PBEsol's orbitals, and rSE adds renormalised single excitations. A CCSD(T)-corrected value is RPA+rSE's on the slab, or failing that r²SCAN+rVV10's, plus CCSD(T)'s difference from it on a capped cluster."], "members": [{"member": "TiN(111), with a full layer of NH in the places of the next N", "note": "1.1 per nm²; O bonded to the surface's Ti at 1.64 Å, with 3 Ti–N bonds of the slab opened; in r²SCAN+rVV10 its class is unchecked against measurements; in RPA its class is unchecked against measurements", "RPA": -4.37, "r²SCAN+rVV10": -5.1, "rev-vdW-DF2": -5.11, "vdW-DF2": -5.72, "RPBE": -5.08}, {"member": "TiN(111), with a full layer of O in the places of the next N", "note": "1.1 per nm²; O bonded to the surface's Ti at 1.60 Å, with 3 Ti–N bonds of the slab opened; in r²SCAN+rVV10 its class is unchecked against measurements; in RPA its class is unchecked against measurements", "RPA": -4.74, "r²SCAN+rVV10": -5.4, "rev-vdW-DF2": -5.45, "vdW-DF2": -6.13, "RPBE": -5.44}, {"member": "TiN(111), with a full layer of O in the places of the next N, and H on one O in three", "note": "1.1 per nm²; O bonded to the surface's Ti at 1.82 Å, with 3 Ti–N and 2 Ti–O bonds of the slab opened; in r²SCAN+rVV10 its class is unchecked against measurements; in RPA its class is unchecked against measurements", "RPA": -5.38, "r²SCAN+rVV10": -6.28, "rev-vdW-DF2": -6.27, "vdW-DF2": -6.85, "RPBE": -6.19}], "agreement": {"margin": 0.05, "all methods": {"on_each_member's_sign": {"agree": 3, "disagree": 0}, "on_each_pair's_order": {"agree": 3, "disagree": 0}}, "r²SCAN+rVV10 against RPA": {"on_each_member's_sign": {"agree": 3, "disagree": 0}, "on_each_pair's_order": {"agree": 3, "disagree": 0}, "mean_difference": -0.763, "mean_absolute_difference_as_percent_of_the_mean_size": 15.8, "mean_absolute_difference_in_changes_between_members_as_percent_of_their_mean_size": 23.8}, "rev-vdW-DF2 against RPA": {"on_each_member's_sign": {"agree": 3, "disagree": 0}, "on_each_pair's_order": {"agree": 3, "disagree": 0}, "mean_difference": -0.78, "mean_absolute_difference_as_percent_of_the_mean_size": 16.1, "mean_absolute_difference_in_changes_between_members_as_percent_of_their_mean_size": 17.8}, "vdW-DF2 against RPA": {"on_each_member's_sign": {"agree": 3, "disagree": 0}, "on_each_pair's_order": {"agree": 3, "disagree": 0}, "mean_difference": -1.4, "mean_absolute_difference_as_percent_of_the_mean_size": 29.1, "mean_absolute_difference_in_changes_between_members_as_percent_of_their_mean_size": 11.9}, "RPBE against RPA": {"on_each_member's_sign": {"agree": 3, "disagree": 0}, "on_each_pair's_order": {"agree": 3, "disagree": 0}, "mean_difference": -0.74, "mean_absolute_difference_as_percent_of_the_mean_size": 15.3, "mean_absolute_difference_in_changes_between_members_as_percent_of_their_mean_size": 10.9}}}]}